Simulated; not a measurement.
{"formula": "Ti5SbP2", "space_group": "I4/mcm", "property": "orbital make-up of the electronic states", "method": {"name": "r²SCAN, with Löwdin's projections of the states", "program": "our DFT code", "known_error": "In our tests on 61 crystals, our DFT code and VASP agreed within 0.05 eV on a centre and 1 point on a share nine times in ten, but another choice of orbitals often changes a share by 10 to 60% of itself, and typically moves a centre by 0.1 eV, or by 0.3 for an early metal's d and 0.7 for a metal's p."}, "notes": ["Our DFT code projects the states on free atoms' orbitals, made orthogonal by Löwdin's method, and our own script averages over energy, so counts and shares are approximate.", "A shell's centre is the mean energy of the middle 80% of its filled states, over all its element's atoms, and its marks are the means around their 10% and 90% points. Its count includes its share of the bonds, so a formally empty shell has one too.", "Energies are from the Fermi level, and states are counted down to −17 eV. A shell may have gaps between its marks, so its centre is a mean and needn't be a level. Weight in a distant band can pull a mark far out, and the centre too.", "Densities of states are of both spins, and are converged to about 5%, except beside narrow peaks and in dips. Those at the Fermi level are averaged over about 0.1 eV, so beside a steep edge they take in its tail.", "The rest of the states lies in shells that aren't named, such as most elements' outer s, or in no orbital, as between the atoms. Most metals' empty p shells aren't projected on, so their neighbours' counts and shares take in part of that weight.", "These states are calculated without spin–orbit coupling, which would split Sb 5p."], "values": {"filled_shells": {"Ti 3d": {"electrons_per_atom": 3.1, "centre_eV": -1.69, "lower_mark_eV": -5.5, "upper_mark_eV": -0.3}, "Sb 5s": {"electrons_per_atom": 1.5, "centre_eV": -10.48, "lower_mark_eV": -10.9, "upper_mark_eV": -8.8}, "Sb 5p": {"electrons_per_atom": 3.8, "centre_eV": -3.76, "lower_mark_eV": -5.6, "upper_mark_eV": -2.7}, "P 3p": {"electrons_per_atom": 3.8, "centre_eV": -4.45, "lower_mark_eV": -6.4, "upper_mark_eV": -2.4}}, "states_at_the_fermi_level_per_eV_per_atom": 0.46, "mean_states_per_eV_per_atom_in_ranges_from_the_fermi_level": {"−1.5 to 0 eV": 0.91, "−0.3 to 0 eV": 0.75, "0 to 0.3 eV": 0.42, "0 to 1.5 eV": 0.63}, "shares_at_the_fermi_level_percent": {"Ti 3d": 88, "P 3p": 3, "Sb 5p": 1, "the rest": 8}, "states_at_the_fermi_level_per_eV_per_atom_of_its_element": {"Ti 3d": 0.65, "Sb 5s": 0.006, "Sb 5p": 0.036, "P 3p": 0.059}}, "structure": {"cell": {"a": 6.542, "c": 11.806}, "sites": [["Ti", "4c", 0, 0, 0], ["Ti", "16l", 0.157, 0.657, 0.1388], ["Sb", "4a", 0, 0, 0.25], ["P", "8h", 0.3586, 0.8586, 0]], "relaxed_in": "r²SCAN", "starting_structure": "a guess, made by putting other elements into another crystal's structure, and relaxing or resizing it with learned potentials"}, "ground_state": {"method": "r²SCAN", "program": "our DFT code", "energy_above_hull_meV_per_atom": 0, "magnetic_order": "none"}, "notes_on_the_results": {"notes": ["Within 1.5 eV of the Fermi level the density of states, per eV and atom and averaged over about 0.1 eV, is highest (1.80) at −0.80 eV. It stays above half of that from −0.97 to −0.33 eV. Within 1.5 eV of the Fermi level it is lowest (0.21) at the lower end of that range."]}, "run_times": {"this_property": ["Our DFT code, r²SCAN single point with density of states (16 atoms, 6×6×6 k-mesh, 12×12×12 k-mesh for the density of states): 30 s on 16 vCPUs (AMD EPYC)."]}}